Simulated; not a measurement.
{"series": "Thermal ALD from MoI4 and SiH2I2", "what_changes": "the film or its face", "about": "These values are gathered from the members' own records, and the series may have further members that aren't given here. A pair of members is compared in the methods that have both. The methods disagree on it if two put it in opposite orders, each by more than any stated margin, and it's otherwise too close to tell if one is within that margin. Signs are counted likewise. A percentage is null where the mean size is within the margin. Agreement between methods doesn't show that they're right.", "quantities": [{"quantity": "the lowest temperature at which the film grows, limited or not, in K", "methods_and_checks": ["Our own mean-field simulations of thermal ALD on one face of the film, every 25 °C from 50 to 650 °C, with rate constants from plane-wave DFT: rev-vdW-DF2's structures and vibrations, and each functional's single points. The model has only the film's own surface and buries free carbon only where a quantity says so, so it can miss the decomposition that ends a real window. It assumes that by-products never return, so that an uphill cycle can run, that a dose of Si or B limits itself, and that just one layer of a compound film can react in a cycle, and mixes freely. It also assumes that H and a co-reactant's own species don't crowd the precursor's, though in DFT's layers they do. Many windows rest on that, so a note gives rev-vdW-DF2's value with shared crowding where it differs. Each cycle has its own list of steps, whose choice can change a carbon-bearing precursor's growth hundreds of times, and decide whether there is any. A full layer can jam, since a step's products need their whole size in it, which can give a false lack of growth. Growth counts as the film's where it's near its composition, the precursor doesn't go on depositing with its residues, and no one foreign solid stays favoured, with over one atom a nm² of its foreign elements on the face, through all the doses (in unlimited growth, the precursor's) of the last cycle, or of most of the last ones where they swing. One usually is after some dose, so a real film may be impure. Growth doesn't count as self-limited where a longer dose of the precursor, or of a co-reactant with Al or Zn, was found to raise the deposit steeply, to several layers. All four functionals put every checked deposition from a halide, a carbonyl or RuO4 too far uphill, by about half of its enthalpy's mean size, so a lack of growth, or etching, may be false even where they agree. This model missed our pass mark against published processes (70% of each outcome right, and temperatures within 50 K, better than guessing their median and 75% in order). So did an earlier version, whose cases guided its changes. It ran at its own doses, on flat faces, and is fitted to no case, but wasn't built blind to any. Growth counted, self-limited or not, at any temperature that the paper tried, unless one foreign solid stayed favoured. The figures are rev-vdW-DF2's. Its new cases are too few for a pass. Of 6 processes that grew the metal, it grew it in 3, but all of those are just old cases with one more dose. In 6 that grew an oxide or a nitride, it grew no metal, but nothing else either. For 7 precursors, its temperatures of decomposition were a mean 219 K from the published ones (42% of the absolute temperature; +162 K with its sign), or 120 K (23%; +40 K) if their carbon can become graphite, against 85 K for guessing their median. Many of the published ones are only upper bounds, and one is disputed. On the old cases, which are no test of the changes, it grew the metal in 19 of the 24 that did (RPBE in 4, and rev-vdW-DF2 in 2 if every adsorbate crowds every other), and wrongly in 3 of the 11 that didn't. It was off by 78 K (16%; +58 K) in 18 lowest reported temperatures of growth, against 47 K for guessing, and by 267 K (50%; +255 K) in 8 of decomposition, or 126 K (24%; +37 K) with graphite, against 86 K. Temperatures outside 50 to 650 °C count as those ends, and without graphite 9 of the 15 precursors didn't decompose below 650 °C. Most of the processes that grew the metal burn the ligands of Ru, Rh or Ir, and none confirms the model's growth from a chloride, or of a silicide or an aluminide. The model also missed our pass mark on published processes for Co, Cu, Ni, Pt, W and four nitrides, with no silicide or aluminide among them. They were listed beforehand, but the model was then changed after runs on closely related cycles, and a few weren't calculated. In rev-vdW-DF2 it grew the metal in 13 of 15 that did (7 if every adsorbate crowds every other, and 4 in RPBE), though two of those were only a Cu precursor's own decomposition. The count stayed at 13 until more of nitrogen's steps were added, which made it 14, but that came after these results had been seen, so the gain is no test. It grew the metal in just 2 of 12 more that had been set aside as poorer tests. It grew a conducting nitride in 2 of 10 that did, and only from 450 °C. Of 28 that gave an oxide, another nitride or nothing, it wrongly grew the conductor in 11 (4 with that crowding), and nothing in 14. With O₂ or O₃ as the only co-reactant, all 12 processes of Co, Cu, Ni and W really gave oxides, but it gave the metal in 7. It was off by a mean 122 K (23% of the absolute temperature; +89 K with its sign) in 11 lowest reported temperatures of growth, most of all on the nitrides, against 79 K for guessing their median. In 11 temperatures of decomposition, many only bounds and none on Cu or Ni, it was off by 264 K (51%; +264 K), or 135 K (26%; +84 K) with graphite, against 66 K. Those figures count as 650 °C the 2 that didn't grow below that, and the 7 that didn't decompose (1 with graphite)."], "members": [{"member": "Mo₃Si(110)", "note": "None up to 923 K in rev-vdW-DF2, r²SCAN+rVV10, optB88-vdW and RPBE. Any metal from the precursor by itself grows at this compound face's rates, though it would soon cover the face, so such growth may be false. MoI3 leaves as fast as its vapour pressure in the model allows at 425 to 450 °C in r²SCAN+rVV10. That rate is an upper bound, and the pressure can be several powers of ten off, so any etching, onset or end of growth there is unsure. In rev-vdW-DF2 MoI4's dose is over 10,000 times its vapour pressure at 50 to 75 °C, so it would probably just condense there. The model doesn't let it, so any growth there may be false. In rev-vdW-DF2 at 150 to 275 °C a dose converts or removes nearly all of the main solid in the one layer within reach, so with a deeper reach it might go on."}, {"member": "Mo₅Si₃(110)", "note": "None up to 923 K in rev-vdW-DF2, r²SCAN+rVV10, optB88-vdW and RPBE. Any metal from the precursor by itself grows at this compound face's rates, though it would soon cover the face, so such growth may be false. MoI3 leaves as fast as its vapour pressure in the model allows at 400 to 500 °C in rev-vdW-DF2; 425 to 550 °C in r²SCAN+rVV10; 425 to 525 °C in optB88-vdW. That rate is an upper bound, and the pressure can be several powers of ten off, so any etching, onset or end of growth there is unsure. In rev-vdW-DF2 MoI4's dose is over 10,000 times its vapour pressure at 50 to 75 °C, so it would probably just condense there. The model doesn't let it, so any growth there may be false."}, {"member": "hexagonal MoSi₂(10-11)", "note": "None up to 923 K in rev-vdW-DF2, r²SCAN+rVV10, optB88-vdW and RPBE. Any metal from the precursor by itself grows at this compound face's rates, though it would soon cover the face, so such growth may be false. MoI3 leaves as fast as its vapour pressure in the model allows at 425 °C in r²SCAN+rVV10. That rate is an upper bound, and the pressure can be several powers of ten off, so any etching, onset or end of growth there is unsure. In rev-vdW-DF2 MoI4's dose is over 10,000 times its vapour pressure at 50 to 75 °C, so it would probably just condense there. The model doesn't let it, so any growth there may be false. Near or below the simulated amounts of I*, DFT's layers rebuild the face or react, so their saturation is unsure, and a real face may go on reacting."}, {"member": "tetragonal MoSi₂(110)", "note": "With shared crowding, 698 K. Any metal from the precursor by itself grows at this compound face's rates, though it would soon cover the face, so such growth may be false. MoI3 leaves as fast as its vapour pressure in the model allows at 400 to 475 °C in rev-vdW-DF2; 425 to 575 °C in r²SCAN+rVV10; 425 to 500 °C in optB88-vdW. That rate is an upper bound, and the pressure can be several powers of ten off, so any etching, onset or end of growth there is unsure. In rev-vdW-DF2 MoI4's dose is over 10,000 times its vapour pressure at 50 to 75 °C, so it would probably just condense there. The model doesn't let it, so any growth there may be false.", "rev-vdW-DF2": 598.0, "r²SCAN+rVV10": 673.0, "optB88-vdW": 573.0, "RPBE": 523.0}, {"member": "tetragonal MoSi₂(112)", "note": "None up to 923 K in RPBE. With shared crowding, none. At 300 °C rev-vdW-DF2 favours solid MoI2 after MoI4, by 0.14 eV an atom. The model keeps such atoms on top, for another dose to remove, so a real film may be less pure, or that solid. Any metal from the precursor by itself grows at this compound face's rates, though it would soon cover the face, so such growth may be false. MoI3 leaves as fast as its vapour pressure in the model allows at 425 °C in r²SCAN+rVV10. That rate is an upper bound, and the pressure can be several powers of ten off, so any etching, onset or end of growth there is unsure. In rev-vdW-DF2 MoI4's dose is over 10,000 times its vapour pressure at 50 to 75 °C, so it would probably just condense there. The model doesn't let it, so any growth there may be false. Near or below the simulated amounts of I* and Si*, DFT's layers rebuild the face or react, so their saturation is unsure, and a real face may go on reacting.", "rev-vdW-DF2": 473.0, "r²SCAN+rVV10": 498.0, "optB88-vdW": 473.0}], "agreement": {"all methods but RPBE": {"on_each_member's_sign": {"agree": 2, "disagree": 0}, "on_each_pair's_order": {"agree": 1, "disagree": 0}}, "all methods": {"on_each_member's_sign": {"agree": 2, "disagree": 0}, "on_each_pair's_order": {"agree": 1, "disagree": 0}}, "r²SCAN+rVV10 against rev-vdW-DF2": {"on_each_member's_sign": {"agree": 2, "disagree": 0}, "on_each_pair's_order": {"agree": 1, "disagree": 0}, "mean_difference": 50.0, "mean_absolute_difference_as_percent_of_the_mean_size": 9.3, "mean_absolute_difference_in_changes_between_members_as_percent_of_their_mean_size": 40.0}, "optB88-vdW against rev-vdW-DF2": {"on_each_member's_sign": {"agree": 2, "disagree": 0}, "on_each_pair's_order": {"agree": 1, "disagree": 0}, "mean_difference": -12.5, "mean_absolute_difference_as_percent_of_the_mean_size": 2.3, "mean_absolute_difference_in_changes_between_members_as_percent_of_their_mean_size": 20.0}}}, {"quantity": "the lowest temperature at which the precursor by itself goes on depositing its metal, or a carbide, nitride, oxide or phosphide of it, in K", "methods_and_checks": ["Our own mean-field simulations of thermal ALD on one face of the film, every 25 °C from 50 to 650 °C, with rate constants from plane-wave DFT: rev-vdW-DF2's structures and vibrations, and each functional's single points. The model has only the film's own surface and buries free carbon only where a quantity says so, so it can miss the decomposition that ends a real window. It assumes that by-products never return, so that an uphill cycle can run, that a dose of Si or B limits itself, and that just one layer of a compound film can react in a cycle, and mixes freely. It also assumes that H and a co-reactant's own species don't crowd the precursor's, though in DFT's layers they do. Many windows rest on that, so a note gives rev-vdW-DF2's value with shared crowding where it differs. Each cycle has its own list of steps, whose choice can change a carbon-bearing precursor's growth hundreds of times, and decide whether there is any. A full layer can jam, since a step's products need their whole size in it, which can give a false lack of growth. Growth counts as the film's where it's near its composition, the precursor doesn't go on depositing with its residues, and no one foreign solid stays favoured, with over one atom a nm² of its foreign elements on the face, through all the doses (in unlimited growth, the precursor's) of the last cycle, or of most of the last ones where they swing. One usually is after some dose, so a real film may be impure. Growth doesn't count as self-limited where a longer dose of the precursor, or of a co-reactant with Al or Zn, was found to raise the deposit steeply, to several layers. All four functionals put every checked deposition from a halide, a carbonyl or RuO4 too far uphill, by about half of its enthalpy's mean size, so a lack of growth, or etching, may be false even where they agree. This model missed our pass mark against published processes (70% of each outcome right, and temperatures within 50 K, better than guessing their median and 75% in order). So did an earlier version, whose cases guided its changes. It ran at its own doses, on flat faces, and is fitted to no case, but wasn't built blind to any. Growth counted, self-limited or not, at any temperature that the paper tried, unless one foreign solid stayed favoured. The figures are rev-vdW-DF2's. Its new cases are too few for a pass. Of 6 processes that grew the metal, it grew it in 3, but all of those are just old cases with one more dose. In 6 that grew an oxide or a nitride, it grew no metal, but nothing else either. For 7 precursors, its temperatures of decomposition were a mean 219 K from the published ones (42% of the absolute temperature; +162 K with its sign), or 120 K (23%; +40 K) if their carbon can become graphite, against 85 K for guessing their median. Many of the published ones are only upper bounds, and one is disputed. On the old cases, which are no test of the changes, it grew the metal in 19 of the 24 that did (RPBE in 4, and rev-vdW-DF2 in 2 if every adsorbate crowds every other), and wrongly in 3 of the 11 that didn't. It was off by 78 K (16%; +58 K) in 18 lowest reported temperatures of growth, against 47 K for guessing, and by 267 K (50%; +255 K) in 8 of decomposition, or 126 K (24%; +37 K) with graphite, against 86 K. Temperatures outside 50 to 650 °C count as those ends, and without graphite 9 of the 15 precursors didn't decompose below 650 °C. Most of the processes that grew the metal burn the ligands of Ru, Rh or Ir, and none confirms the model's growth from a chloride, or of a silicide or an aluminide. The model also missed our pass mark on published processes for Co, Cu, Ni, Pt, W and four nitrides, with no silicide or aluminide among them. They were listed beforehand, but the model was then changed after runs on closely related cycles, and a few weren't calculated. In rev-vdW-DF2 it grew the metal in 13 of 15 that did (7 if every adsorbate crowds every other, and 4 in RPBE), though two of those were only a Cu precursor's own decomposition. The count stayed at 13 until more of nitrogen's steps were added, which made it 14, but that came after these results had been seen, so the gain is no test. It grew the metal in just 2 of 12 more that had been set aside as poorer tests. It grew a conducting nitride in 2 of 10 that did, and only from 450 °C. Of 28 that gave an oxide, another nitride or nothing, it wrongly grew the conductor in 11 (4 with that crowding), and nothing in 14. With O₂ or O₃ as the only co-reactant, all 12 processes of Co, Cu, Ni and W really gave oxides, but it gave the metal in 7. It was off by a mean 122 K (23% of the absolute temperature; +89 K with its sign) in 11 lowest reported temperatures of growth, most of all on the nitrides, against 79 K for guessing their median. In 11 temperatures of decomposition, many only bounds and none on Cu or Ni, it was off by 264 K (51%; +264 K), or 135 K (26%; +84 K) with graphite, against 66 K. Those figures count as 650 °C the 2 that didn't grow below that, and the 7 that didn't decompose (1 with graphite)."], "members": [{"member": "Mo₃Si(110)", "note": "Any metal from the precursor by itself grows at this compound face's rates, though it would soon cover the face, so such growth may be false. MoI3 leaves as fast as its vapour pressure in the model allows at 425 to 450 °C in r²SCAN+rVV10. That rate is an upper bound, and the pressure can be several powers of ten off, so any etching, onset or end of growth there is unsure. In rev-vdW-DF2 MoI4's dose is over 10,000 times its vapour pressure at 50 to 75 °C, so it would probably just condense there. The model doesn't let it, so any growth there may be false.", "rev-vdW-DF2": 423.0, "r²SCAN+rVV10": 498.0, "optB88-vdW": 448.0, "RPBE": 398.0}, {"member": "Mo₅Si₃(110)", "note": "Any metal from the precursor by itself grows at this compound face's rates, though it would soon cover the face, so such growth may be false. MoI3 leaves as fast as its vapour pressure in the model allows at 400 to 500 °C in rev-vdW-DF2; 425 to 550 °C in r²SCAN+rVV10; 425 to 500 °C in optB88-vdW. That rate is an upper bound, and the pressure can be several powers of ten off, so any etching, onset or end of growth there is unsure. In rev-vdW-DF2 MoI4's dose is over 10,000 times its vapour pressure at 50 to 75 °C, so it would probably just condense there. The model doesn't let it, so any growth there may be false.", "rev-vdW-DF2": 698.0, "r²SCAN+rVV10": 798.0, "optB88-vdW": 673.0, "RPBE": 623.0}, {"member": "hexagonal MoSi₂(10-11)", "note": "Any metal from the precursor by itself grows at this compound face's rates, though it would soon cover the face, so such growth may be false. MoI3 leaves as fast as its vapour pressure in the model allows at 425 °C in r²SCAN+rVV10. That rate is an upper bound, and the pressure can be several powers of ten off, so any etching, onset or end of growth there is unsure. In rev-vdW-DF2 MoI4's dose is over 10,000 times its vapour pressure at 50 to 75 °C, so it would probably just condense there. The model doesn't let it, so any growth there may be false. Near or below the simulated amounts of I*, DFT's layers rebuild the face or react, so their saturation is unsure, and a real face may go on reacting.", "rev-vdW-DF2": 423.0, "r²SCAN+rVV10": 498.0, "optB88-vdW": 423.0, "RPBE": 448.0}, {"member": "tetragonal MoSi₂(110)", "note": "Any metal from the precursor by itself grows at this compound face's rates, though it would soon cover the face, so such growth may be false. MoI3 leaves as fast as its vapour pressure in the model allows at 400 to 475 °C in rev-vdW-DF2; 425 to 575 °C in r²SCAN+rVV10; 425 to 500 °C in optB88-vdW. That rate is an upper bound, and the pressure can be several powers of ten off, so any etching, onset or end of growth there is unsure. In rev-vdW-DF2 MoI4's dose is over 10,000 times its vapour pressure at 50 to 75 °C, so it would probably just condense there. The model doesn't let it, so any growth there may be false.", "rev-vdW-DF2": 648.0, "r²SCAN+rVV10": 748.0, "optB88-vdW": 648.0, "RPBE": 573.0}, {"member": "tetragonal MoSi₂(112)", "note": "Any metal from the precursor by itself grows at this compound face's rates, though it would soon cover the face, so such growth may be false. MoI3 leaves as fast as its vapour pressure in the model allows at 425 °C in r²SCAN+rVV10. That rate is an upper bound, and the pressure can be several powers of ten off, so any etching, onset or end of growth there is unsure. In rev-vdW-DF2 MoI4's dose is over 10,000 times its vapour pressure at 50 to 75 °C, so it would probably just condense there. The model doesn't let it, so any growth there may be false. Near or below the simulated amounts of I*, DFT's layers rebuild the face or react, so their saturation is unsure, and a real face may go on reacting.", "rev-vdW-DF2": 573.0, "r²SCAN+rVV10": 598.0, "optB88-vdW": 598.0, "RPBE": 573.0}], "agreement": {"all methods but RPBE": {"on_each_member's_sign": {"agree": 5, "disagree": 0}, "on_each_pair's_order": {"agree": 8, "disagree": 0, "too_close_to_tell": 2}}, "all methods": {"on_each_member's_sign": {"agree": 5, "disagree": 0}, "on_each_pair's_order": {"agree": 7, "disagree": 0, "too_close_to_tell": 3}}, "r²SCAN+rVV10 against rev-vdW-DF2": {"on_each_member's_sign": {"agree": 5, "disagree": 0}, "on_each_pair's_order": {"agree": 9, "disagree": 0, "too_close_to_tell": 1}, "mean_difference": 75.0, "mean_absolute_difference_as_percent_of_the_mean_size": 13.6, "mean_absolute_difference_in_changes_between_members_as_percent_of_their_mean_size": 22.6}, "optB88-vdW against rev-vdW-DF2": {"on_each_member's_sign": {"agree": 5, "disagree": 0}, "on_each_pair's_order": {"agree": 8, "disagree": 0, "too_close_to_tell": 2}, "mean_difference": 5.0, "mean_absolute_difference_as_percent_of_the_mean_size": 2.7, "mean_absolute_difference_in_changes_between_members_as_percent_of_their_mean_size": 16.1}, "RPBE against rev-vdW-DF2": {"on_each_member's_sign": {"agree": 5, "disagree": 0}, "on_each_pair's_order": {"agree": 8, "disagree": 0, "too_close_to_tell": 2}, "mean_difference": -30.0, "mean_absolute_difference_as_percent_of_the_mean_size": 7.2, "mean_absolute_difference_in_changes_between_members_as_percent_of_their_mean_size": 35.5}}}, {"quantity": "the width of the film's window of self-limited growth up to 400 °C, in K (25 for each temperature in it)", "methods_and_checks": ["Our own mean-field simulations of thermal ALD on one face of the film, every 25 °C from 50 to 650 °C, with rate constants from plane-wave DFT: rev-vdW-DF2's structures and vibrations, and each functional's single points. The model has only the film's own surface and buries free carbon only where a quantity says so, so it can miss the decomposition that ends a real window. It assumes that by-products never return, so that an uphill cycle can run, that a dose of Si or B limits itself, and that just one layer of a compound film can react in a cycle, and mixes freely. It also assumes that H and a co-reactant's own species don't crowd the precursor's, though in DFT's layers they do. Many windows rest on that, so a note gives rev-vdW-DF2's value with shared crowding where it differs. Each cycle has its own list of steps, whose choice can change a carbon-bearing precursor's growth hundreds of times, and decide whether there is any. A full layer can jam, since a step's products need their whole size in it, which can give a false lack of growth. Growth counts as the film's where it's near its composition, the precursor doesn't go on depositing with its residues, and no one foreign solid stays favoured, with over one atom a nm² of its foreign elements on the face, through all the doses (in unlimited growth, the precursor's) of the last cycle, or of most of the last ones where they swing. One usually is after some dose, so a real film may be impure. Growth doesn't count as self-limited where a longer dose of the precursor, or of a co-reactant with Al or Zn, was found to raise the deposit steeply, to several layers. All four functionals put every checked deposition from a halide, a carbonyl or RuO4 too far uphill, by about half of its enthalpy's mean size, so a lack of growth, or etching, may be false even where they agree. This model missed our pass mark against published processes (70% of each outcome right, and temperatures within 50 K, better than guessing their median and 75% in order). So did an earlier version, whose cases guided its changes. It ran at its own doses, on flat faces, and is fitted to no case, but wasn't built blind to any. Growth counted, self-limited or not, at any temperature that the paper tried, unless one foreign solid stayed favoured. The figures are rev-vdW-DF2's. Its new cases are too few for a pass. Of 6 processes that grew the metal, it grew it in 3, but all of those are just old cases with one more dose. In 6 that grew an oxide or a nitride, it grew no metal, but nothing else either. For 7 precursors, its temperatures of decomposition were a mean 219 K from the published ones (42% of the absolute temperature; +162 K with its sign), or 120 K (23%; +40 K) if their carbon can become graphite, against 85 K for guessing their median. Many of the published ones are only upper bounds, and one is disputed. On the old cases, which are no test of the changes, it grew the metal in 19 of the 24 that did (RPBE in 4, and rev-vdW-DF2 in 2 if every adsorbate crowds every other), and wrongly in 3 of the 11 that didn't. It was off by 78 K (16%; +58 K) in 18 lowest reported temperatures of growth, against 47 K for guessing, and by 267 K (50%; +255 K) in 8 of decomposition, or 126 K (24%; +37 K) with graphite, against 86 K. Temperatures outside 50 to 650 °C count as those ends, and without graphite 9 of the 15 precursors didn't decompose below 650 °C. Most of the processes that grew the metal burn the ligands of Ru, Rh or Ir, and none confirms the model's growth from a chloride, or of a silicide or an aluminide. The model also missed our pass mark on published processes for Co, Cu, Ni, Pt, W and four nitrides, with no silicide or aluminide among them. They were listed beforehand, but the model was then changed after runs on closely related cycles, and a few weren't calculated. In rev-vdW-DF2 it grew the metal in 13 of 15 that did (7 if every adsorbate crowds every other, and 4 in RPBE), though two of those were only a Cu precursor's own decomposition. The count stayed at 13 until more of nitrogen's steps were added, which made it 14, but that came after these results had been seen, so the gain is no test. It grew the metal in just 2 of 12 more that had been set aside as poorer tests. It grew a conducting nitride in 2 of 10 that did, and only from 450 °C. Of 28 that gave an oxide, another nitride or nothing, it wrongly grew the conductor in 11 (4 with that crowding), and nothing in 14. With O₂ or O₃ as the only co-reactant, all 12 processes of Co, Cu, Ni and W really gave oxides, but it gave the metal in 7. It was off by a mean 122 K (23% of the absolute temperature; +89 K with its sign) in 11 lowest reported temperatures of growth, most of all on the nitrides, against 79 K for guessing their median. In 11 temperatures of decomposition, many only bounds and none on Cu or Ni, it was off by 264 K (51%; +264 K), or 135 K (26%; +84 K) with graphite, against 66 K. Those figures count as 650 °C the 2 that didn't grow below that, and the 7 that didn't decompose (1 with graphite)."], "members": [{"member": "Mo₃Si(110)", "note": "Any metal from the precursor by itself grows at this compound face's rates, though it would soon cover the face, so such growth may be false. MoI3 leaves as fast as its vapour pressure in the model allows at 425 to 450 °C in r²SCAN+rVV10. That rate is an upper bound, and the pressure can be several powers of ten off, so any etching, onset or end of growth there is unsure. In rev-vdW-DF2 MoI4's dose is over 10,000 times its vapour pressure at 50 to 75 °C, so it would probably just condense there. The model doesn't let it, so any growth there may be false. In rev-vdW-DF2 at 150 to 275 °C a dose converts or removes nearly all of the main solid in the one layer within reach, so with a deeper reach it might go on.", "rev-vdW-DF2": 0.0, "r²SCAN+rVV10": 0.0, "optB88-vdW": 0.0, "RPBE": 0.0}, {"member": "Mo₅Si₃(110)", "note": "Any metal from the precursor by itself grows at this compound face's rates, though it would soon cover the face, so such growth may be false. MoI3 leaves as fast as its vapour pressure in the model allows at 400 to 500 °C in rev-vdW-DF2; 425 to 550 °C in r²SCAN+rVV10; 425 to 525 °C in optB88-vdW. That rate is an upper bound, and the pressure can be several powers of ten off, so any etching, onset or end of growth there is unsure. In rev-vdW-DF2 MoI4's dose is over 10,000 times its vapour pressure at 50 to 75 °C, so it would probably just condense there. The model doesn't let it, so any growth there may be false.", "rev-vdW-DF2": 0.0, "r²SCAN+rVV10": 0.0, "optB88-vdW": 0.0, "RPBE": 0.0}, {"member": "hexagonal MoSi₂(10-11)", "note": "Any metal from the precursor by itself grows at this compound face's rates, though it would soon cover the face, so such growth may be false. MoI3 leaves as fast as its vapour pressure in the model allows at 425 °C in r²SCAN+rVV10. That rate is an upper bound, and the pressure can be several powers of ten off, so any etching, onset or end of growth there is unsure. In rev-vdW-DF2 MoI4's dose is over 10,000 times its vapour pressure at 50 to 75 °C, so it would probably just condense there. The model doesn't let it, so any growth there may be false. Near or below the simulated amounts of I*, DFT's layers rebuild the face or react, so their saturation is unsure, and a real face may go on reacting.", "rev-vdW-DF2": 0.0, "r²SCAN+rVV10": 0.0, "optB88-vdW": 0.0, "RPBE": 0.0}, {"member": "tetragonal MoSi₂(110)", "note": "With shared crowding, 0 K. Any metal from the precursor by itself grows at this compound face's rates, though it would soon cover the face, so such growth may be false. MoI3 leaves as fast as its vapour pressure in the model allows at 400 to 475 °C in rev-vdW-DF2; 425 to 575 °C in r²SCAN+rVV10; 425 to 500 °C in optB88-vdW. That rate is an upper bound, and the pressure can be several powers of ten off, so any etching, onset or end of growth there is unsure. In rev-vdW-DF2 MoI4's dose is over 10,000 times its vapour pressure at 50 to 75 °C, so it would probably just condense there. The model doesn't let it, so any growth there may be false."}, {"member": "tetragonal MoSi₂(112)", "note": "With shared crowding, 0 K. At 300 °C rev-vdW-DF2 favours solid MoI2 after MoI4, by 0.14 eV an atom. The model keeps such atoms on top, for another dose to remove, so a real film may be less pure, or that solid. Any metal from the precursor by itself grows at this compound face's rates, though it would soon cover the face, so such growth may be false. MoI3 leaves as fast as its vapour pressure in the model allows at 425 °C in r²SCAN+rVV10. That rate is an upper bound, and the pressure can be several powers of ten off, so any etching, onset or end of growth there is unsure. In rev-vdW-DF2 MoI4's dose is over 10,000 times its vapour pressure at 50 to 75 °C, so it would probably just condense there. The model doesn't let it, so any growth there may be false. Near or below the simulated amounts of I* and Si*, DFT's layers rebuild the face or react, so their saturation is unsure, and a real face may go on reacting.", "RPBE": 0.0}]}]}